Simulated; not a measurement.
{"series": "The Σ3 (55-1)/(117)[1-10] asymmetric tilt boundary in fluorite crystals", "what_changes": "the crystal", "about": "These values are gathered from the members' own records, and the series may have further members that aren't given here. A pair of members is compared in the methods that have both. The methods disagree on it if two put it in opposite orders, each by more than any stated margin, and it's otherwise too close to tell if one is within that margin. Signs are counted likewise. A percentage is null where the mean size is within the margin. Agreement between methods doesn't show that they're right.", "quantities": [{"quantity": "the boundary's energy, in J/m²", "methods_and_checks": ["DFT at 0 K in the DFT code, on the lowest form that a search with potentials found, but for any that was set aside. r²SCAN relaxed it, and PBEsol and RPBE are single points, scaled to their own bulk volumes. The boundary has the crystal's own composition. The parted faces keep the boundary's repeat, with no larger reconstruction, and may keep part of the boundary. A larger repeat or a further search may find a weaker cut. Our energies of conducting compounds' boundaries have no lab check, as we found no usable measurement."], "members": [{"member": "CoSi2", "note": "So one of another composition may be lower. The grains are distorted even in their middles (an atom's neighbours lie up to 0.16 Å from their places), so the two boundaries interact. ", "r²SCAN": 1.213, "PBEsol": 1.111, "RPBE": 0.999}, {"member": "NiSi2", "r²SCAN": 0.763, "PBEsol": 0.785, "RPBE": 0.668}], "agreement": {"margin": 0.02, "all methods": {"on_each_member's_sign": {"agree": 2, "disagree": 0}, "on_each_pair's_order": {"agree": 1, "disagree": 0}}, "PBEsol against r²SCAN": {"on_each_member's_sign": {"agree": 2, "disagree": 0}, "on_each_pair's_order": {"agree": 1, "disagree": 0}, "mean_difference": -0.04, "mean_absolute_difference_as_percent_of_the_mean_size": 6.3, "mean_absolute_difference_in_changes_between_members_as_percent_of_their_mean_size": 27.6}, "RPBE against r²SCAN": {"on_each_member's_sign": {"agree": 2, "disagree": 0}, "on_each_pair's_order": {"agree": 1, "disagree": 0}, "mean_difference": -0.155, "mean_absolute_difference_as_percent_of_the_mean_size": 15.6, "mean_absolute_difference_in_changes_between_members_as_percent_of_their_mean_size": 26.4}}}, {"quantity": "the work of separation, in J/m²", "methods_and_checks": ["DFT at 0 K in the DFT code, on the lowest form that a search with potentials found, but for any that was set aside. r²SCAN relaxed it, and PBEsol and RPBE are single points, scaled to their own bulk volumes. The boundary has the crystal's own composition. The parted faces keep the boundary's repeat, with no larger reconstruction, and may keep part of the boundary. A larger repeat or a further search may find a weaker cut. Our energies of conducting compounds' boundaries have no lab check, as we found no usable measurement."], "members": [{"member": "CoSi2", "note": "So one of another composition may be lower. The grains are distorted even in their middles (an atom's neighbours lie up to 0.16 Å from their places), so the two boundaries interact. ", "r²SCAN": 3.14, "PBEsol": 3.33, "RPBE": 2.48}, {"member": "NiSi2", "r²SCAN": 2.28, "PBEsol": 2.48, "RPBE": 1.74}], "agreement": {"margin": 0.04, "all methods": {"on_each_member's_sign": {"agree": 2, "disagree": 0}, "on_each_pair's_order": {"agree": 1, "disagree": 0}}, "PBEsol against r²SCAN": {"on_each_member's_sign": {"agree": 2, "disagree": 0}, "on_each_pair's_order": {"agree": 1, "disagree": 0}, "mean_difference": 0.195, "mean_absolute_difference_as_percent_of_the_mean_size": 7.2, "mean_absolute_difference_in_changes_between_members_as_percent_of_their_mean_size": 1.2}, "RPBE against r²SCAN": {"on_each_member's_sign": {"agree": 2, "disagree": 0}, "on_each_pair's_order": {"agree": 1, "disagree": 0}, "mean_difference": -0.6, "mean_absolute_difference_as_percent_of_the_mean_size": 22.1, "mean_absolute_difference_in_changes_between_members_as_percent_of_their_mean_size": 14.0}}}, {"quantity": "the excess volume, in Å³/Å²", "methods_and_checks": ["DFT at 0 K in the DFT code, on the lowest form that a search with potentials found, but for any that was set aside. r²SCAN relaxed it, and PBEsol and RPBE are single points, scaled to their own bulk volumes. The boundary has the crystal's own composition. The parted faces keep the boundary's repeat, with no larger reconstruction, and may keep part of the boundary. A larger repeat or a further search may find a weaker cut. Our energies of conducting compounds' boundaries have no lab check, as we found no usable measurement."], "members": [{"member": "CoSi2", "note": "So one of another composition may be lower. The grains are distorted even in their middles (an atom's neighbours lie up to 0.16 Å from their places), so the two boundaries interact. ", "r²SCAN": 0.23}, {"member": "NiSi2", "r²SCAN": 0.35}]}]}